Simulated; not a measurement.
{"series": "Adsorption of EtSH on metals with adsorbed O, beyond DFT", "what_changes": "the metal, with its usual cover of O", "about": "These values are gathered from the members' own records, and the series may have further members that aren't given here. A pair of members is compared in the methods that have both. The methods disagree on it if two put it in opposite orders, each by more than any stated margin, and it's otherwise too close to tell if one is within that margin. Signs are counted likewise. A percentage is null where the mean size is within the margin. Agreement between methods doesn't show that they're right.", "quantities": [{"quantity": "adsorption energy, in eV", "methods_and_checks": ["Plane-wave PAW DFT, with one adsorbate in a periodic slab's cell. A learned potential proposed the poses, r²SCAN+rVV10 relaxed the best, and the other functionals took its lowest structure, which they relaxed again on metals and left as it was elsewhere, so another form may be lower in them. Each value is for the lowest structure found in which the adsorbate stays whole, counted from the clean slab and the free adsorbate, and is negative for binding. A member that reacted in every start, or in effect in its lowest structure, is missing. Reactions weren't searched for and no barrier was calculated, so a member with no remark on a lower product may be only metastable too. Members can also differ in their cell, as each one's coverage shows, and unlike surfaces in their slab's thickness and in how fully they're ended. The methods beyond DFT are single points on r²SCAN+rVV10's structures. The RPA takes the whole slab and PBEsol's orbitals, and rSE adds renormalised single excitations. A CCSD(T)-corrected value is RPA+rSE's on the slab, or failing that r²SCAN+rVV10's, plus CCSD(T)'s difference from it on a capped cluster."], "members": [{"member": "Mo(110), with half a layer of O in threefold hollows (2×1)", "note": "0.9 per nm²; S bonded to the surface's Mo at 2.45 Å; the search also met a lower product of a reaction, at -2.38 eV in r²SCAN+rVV10; in r²SCAN+rVV10 its class is unchecked against measurements; in RPA its class is unchecked against measurements", "RPA": -0.96, "r²SCAN+rVV10": -1.23, "rev-vdW-DF2": -1.11, "vdW-DF2": -0.79}, {"member": "Ru(0001), with a quarter layer of O in hcp hollows (2×2)", "note": "1.0 per nm²; S bonded to the surface's Ru at 2.39 Å, hydrogen-bonded; in r²SCAN+rVV10 its class is unchecked against measurements; in RPA its class is unchecked against measurements", "RPA": -1.41, "r²SCAN+rVV10": -1.71, "rev-vdW-DF2": -1.54, "vdW-DF2": -1.12}], "agreement": {"margin": 0.05, "all methods": {"on_each_member's_sign": {"agree": 2, "disagree": 0}, "on_each_pair's_order": {"agree": 1, "disagree": 0}}, "r²SCAN+rVV10 against RPA": {"on_each_member's_sign": {"agree": 2, "disagree": 0}, "on_each_pair's_order": {"agree": 1, "disagree": 0}, "mean_difference": -0.285, "mean_absolute_difference_as_percent_of_the_mean_size": 24.1, "mean_absolute_difference_in_changes_between_members_as_percent_of_their_mean_size": 6.7}, "rev-vdW-DF2 against RPA": {"on_each_member's_sign": {"agree": 2, "disagree": 0}, "on_each_pair's_order": {"agree": 1, "disagree": 0}, "mean_difference": -0.14, "mean_absolute_difference_as_percent_of_the_mean_size": 11.8, "mean_absolute_difference_in_changes_between_members_as_percent_of_their_mean_size": 4.4}, "vdW-DF2 against RPA": {"on_each_member's_sign": {"agree": 2, "disagree": 0}, "on_each_pair's_order": {"agree": 1, "disagree": 0}, "mean_difference": 0.23, "mean_absolute_difference_as_percent_of_the_mean_size": 19.4, "mean_absolute_difference_in_changes_between_members_as_percent_of_their_mean_size": 26.7}}}]}